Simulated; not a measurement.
{"material": "Pnna GeAsSe(001) on P2₁/c TaON(100)", "family": "junctions of semiconductors and insulators", "design": {"substrate": "TaON", "film": "GeAsSe", "fit": 1}, "method": "One abrupt interface between two stoichiometric slabs in vacuum, at 0 K, with the film strained to the substrate. Indices are on the axes of each space group's standard setting. Each crystal was relaxed beforehand in r²SCAN+rVV10 in VASP. The learned potential PET-MAD ranked its faces and endings, and with D3 chose the arrangement, and but for magnetic metals and some other magnets set the film's thinning and inner displacements and each slab's far face, which DFT holds as they are. r²SCAN+rVV10 in our DFT code (PAW, 480 eV, dipole correction) relaxed up to 6 Å on each side of the interface, and the same atoms of each slab alone, for up to three pairs of endings. The values are those of the pair with the highest work of separation less the cost of its two cuts, which is the potential's less what the bare slabs gain in DFT. Band edges are those of the unstrained bulk crystals in HSE06, plus any spin–orbit shift from r²SCAN in VASP, lined up by the atoms' potentials in each slab's middle, and followed to the interface along any field there.", "check_against_measurements": {"summary": "The valence offsets were compared with published measurements on 103 pairs, whatever face was measured, and the conduction offsets on 40, many of them derived from measured gaps. They were 0.91 and 0.93 eV off (root mean square). Half of the valence offsets were within 0.38 eV, but 19 missed by over 1 eV, and the worst by 3.9 eV. Sorted afterwards, those with a face that is said to be made neutral by a partly filled plane, or with a warning of a field, did no better than predicting no change, and those with a gap of over 6 eV were about 1.2 eV off. The work and the dipole are unchecked. About a fifth of the library was added after this comparison: most of its magnets, ordered alloys and semimetals, every crystal of over 24 atoms, and those with Pr, Nd or a noble gas.", "properties": {"valence offset": {"bar": "missed, with a mean error in a change of 0.92 eV, against a bar of 0.35 and 1.76 for predicting no change", "least_change_taken_as_resolved": "0.95 eV"}, "conduction offset": {"bar": "missed, with a mean error in a change of 0.70 eV, against a bar of 0.35 and 1.42 for predicting no change", "least_change_taken_as_resolved": "0.95 eV"}}}, "warnings": ["Nothing tests how far the two crystals would react in time, or whether this interface could be grown. Other faces, endings or oxygen contents can give very different values."], "substrate": {"formula": "TaON", "space_group": "P2_1/c", "lattice_lengths_A": [4.957, 5.031, 5.174], "face": "(100)", "cells_in_the_ending": 1, "outer_planes_before_relaxing": "O₂, Ta₂ at 1.1 Å, N₂ at 1.9 Å, N₂ at 2.4 Å", "on_the_relaxed_bare_face": "each element's outermost atom lies at a depth of 0.0 Å for O, 1.1 Å for Ta and 1.7 Å for N", "hse06_gap_eV": 3.08, "r2scan_rvv10_gap_without_spin_orbit_coupling_eV": 2.31, "spin_orbit_coupling_included": true, "bare_ionisation_energy_eV": 7.83, "bare_electron_affinity_eV": 4.75}, "film": {"formula": "GeAsSe", "space_group": "Pnna", "lattice_lengths_A": [5.091, 10.189, 11.843], "face": "(001)", "cells_in_the_ending": 1, "outer_planes_before_relaxing": "As₂Se₂, Ge₃ at 1.6 Å, Ge at 1.8 Å", "on_the_relaxed_bare_face": "each element's outermost atom lies at a depth of 0.0 Å for Se, 0.3 Å for As and 1.5 Å for Ge", "note": "The lattice lengths are the unstrained crystal's, and the bare levels the strained film's.", "hse06_gap_eV": 2.28, "r2scan_rvv10_gap_without_spin_orbit_coupling_eV": 1.83, "spin_orbit_coupling_included": true, "bare_ionisation_energy_eV": 6.04, "bare_electron_affinity_eV": 3.76}, "fit": "1 cell of GeAsSe(001) on 2 of TaON(100), with [100] along [010], in 52.1 Å² and 144 atoms; the film is strained by +1.6% and −1.2% in the plane and +0.2% along its normal", "values": {"valence_offset_eV": 1.32, "conduction_offset_eV": 0.52, "work_of_separation_J_per_m2": 0.3, "shortest_distance_across_A": 3.04, "interface_dipole_eV": -0.47, "alignment": "staggered (type II), with the lower conduction edge in TaON and the higher valence edge in GeAsSe"}, "standard_errors": {}, "definitions": {"valence_offset_eV": "The film's valence edge less the substrate's.", "conduction_offset_eV": "The film's conduction edge less the substrate's.", "work_of_separation_J_per_m2": "The energy to part the interface into two relaxed slabs, with the film still strained.", "shortest_distance_across_A": "The shortest distance between an atom of the substrate and one of the film.", "interface_dipole_eV": "How far joining raises the film's levels against the substrate's, from where a common vacuum level puts them."}, "search": ["the learned potential PET-MAD, with D3's dispersion, relaxed 32 placings, and has a work of separation of 0.31 J/m² for this one", "TaON ends, before relaxing and in one cell of its face, in O₂, Ta₂ at 1.1 Å, N₂ at 1.9 Å, N₂ at 2.4 Å", "GeAsSe ends, before relaxing and in one cell of its face, in As₂Se₂, Ge₃ at 1.6 Å, Ge at 1.8 Å"], "other_endings": [], "bonding": "shortest distance across 3.04 Å (As–O, the film's atom first); contacts within 1.17 times their covalent radii and 0.7 Å of both atoms' shortest: none", "structure": {"cell_A": [[5.031, 0.0, 0.0], [0.0, 10.348, 0.0], [0.0, 0.0, 56.0]], "symbols": "O O Ta Ta N N N N Ta Ta O O O O Ta Ta N N N N Ta Ta O O O O Ta Ta N N N N Ta Ta O O O O Ta Ta N N N N Ta Ta O O O O Ta Ta N N N N Ta Ta O O O O Ta Ta N N N N Ta Ta O O O O Ta Ta N N N N Ta Ta O O O O Ta Ta N N N N Ta Ta O O Se Se As As Ge Ge Ge Ge As As Se Se Se Se As As Ge Ge Ge Ge As As Se Se Se Se As As Ge Ge Ge Ge As As Se Se Se Se As As Ge Ge Ge Ge As As Se Se", "substrate_atoms": 96, "positions_from_the_learned_potential_A": [[1.17, 0.21, 6.75], [1.35, 2.8, 6.75], [0.36, 3.99, 7.89], [2.16, 1.4, 7.89], [3.77, 0.17, 8.48], [3.78, 2.76, 8.48], [1.29, 0.06, 9.24], [1.22, 2.64, 9.24], [4.75, 1.4, 9.85], [2.79, 3.99, 9.85], [4.15, 4.88, 10.98], [3.4, 2.29, 10.98], [0.86, 1.37, 11.63], [1.66, 3.96, 11.63], [0.22, 4.83, 12.73], [2.29, 2.24, 12.73], [3.74, 1.0, 13.46], [3.81, 3.58, 13.46], [1.29, 0.89, 14.02], [1.23, 3.47, 14.02], [4.81, 2.23, 14.75], [2.74, 4.81, 14.75], [4.17, 0.5, 15.88], [3.38, 3.08, 15.88], [0.86, 2.21, 16.5], [1.65, 4.8, 16.5], [0.22, 0.48, 17.62], [2.29, 3.06, 17.62], [3.74, 1.82, 18.35], [3.81, 4.41, 18.35], [1.29, 1.71, 18.91], [1.23, 4.3, 18.91], [4.81, 3.05, 19.64], [2.74, 0.46, 19.64], [4.18, 1.33, 20.75], [3.37, 3.92, 20.75], [0.88, 3.0, 21.41], [1.64, 0.42, 21.4], [0.28, 1.31, 22.53], [2.24, 3.89, 22.52], [3.74, 2.65, 23.15], [3.81, 0.07, 23.15], [1.28, 2.53, 23.9], [1.23, 5.12, 23.89], [4.68, 3.88, 24.49], [2.87, 1.29, 24.5], [3.95, 2.42, 25.62], [3.58, 5.01, 25.61], [1.17, 5.38, 6.75], [1.35, 7.97, 6.75], [0.36, 9.16, 7.89], [2.16, 6.58, 7.89], [3.77, 5.35, 8.48], [3.78, 7.93, 8.48], [1.29, 5.23, 9.24], [1.22, 7.82, 9.24], [4.75, 6.57, 9.85], [2.79, 9.16, 9.85], [4.15, 10.05, 10.98], [3.4, 7.46, 10.98], [0.86, 6.55, 11.63], [1.66, 9.13, 11.63], [0.22, 10.0, 12.73], [2.29, 7.42, 12.73], [3.74, 6.17, 13.46], [3.81, 8.76, 13.46], [1.29, 6.06, 14.02], [1.23, 8.65, 14.02], [4.81, 7.4, 14.75], [2.74, 9.99, 14.75], [4.17, 5.67, 15.88], [3.38, 8.26, 15.88], [0.86, 7.38, 16.5], [1.65, 9.97, 16.5], [0.22, 5.65, 17.62], [2.29, 8.24, 17.62], [3.74, 6.99, 18.35], [3.81, 9.58, 18.35], [1.29, 6.88, 18.91], [1.23, 9.47, 18.91], [4.81, 8.22, 19.64], [2.74, 5.64, 19.64], [4.18, 6.51, 20.75], [3.37, 9.1, 20.75], [0.88, 8.18, 21.4], [1.64, 5.59, 21.4], [0.27, 6.48, 22.52], [2.25, 9.07, 22.52], [3.74, 7.82, 23.13], [3.81, 5.24, 23.14], [1.28, 7.7, 23.88], [1.24, 10.29, 23.89], [4.69, 9.05, 24.47], [2.86, 6.46, 24.47], [3.96, 7.58, 25.6], [3.64, 10.18, 25.62], [4.56, 1.18, 49.25], [2.75, 4.38, 49.25], [0.27, 7.07, 48.96], [2.0, 8.83, 48.96], [3.65, 2.78, 47.78], [1.38, 5.37, 47.57], [0.89, 0.19, 47.57], [3.65, 7.95, 47.35], [0.28, 3.67, 46.18], [1.99, 1.89, 46.18], [4.53, 9.58, 45.89], [2.77, 6.32, 45.89], [0.24, 6.35, 43.25], [2.04, 9.51, 43.26], [4.52, 1.87, 43.04], [2.8, 3.66, 43.04], [1.14, 7.93, 41.76], [3.44, 0.17, 41.61], [3.89, 5.35, 41.6], [1.14, 2.76, 41.44], [4.52, 8.83, 40.16], [2.8, 7.04, 40.16], [0.25, 4.35, 39.94], [2.05, 1.18, 39.95], [4.57, 1.18, 37.32], [2.76, 4.34, 37.33], [0.29, 7.05, 37.11], [2.0, 8.84, 37.11], [3.66, 2.76, 35.83], [1.37, 5.35, 35.67], [0.92, 0.17, 35.66], [3.66, 7.94, 35.51], [0.29, 3.66, 34.23], [2.01, 1.86, 34.23], [4.55, 9.52, 34.01], [2.75, 6.35, 34.02], [0.23, 6.3, 31.41], [2.04, 9.58, 31.39], [4.51, 1.87, 31.08], [2.81, 3.64, 31.09], [1.14, 7.93, 29.97], [3.41, 0.17, 29.68], [3.9, 5.36, 29.69], [1.15, 2.76, 29.5], [4.53, 8.8, 28.33], [2.77, 7.07, 28.32], [0.34, 4.42, 28.06], [1.95, 1.11, 28.03]], "relaxed_positions_A": [[1.17, 0.21, 6.75], [1.35, 2.8, 6.75], [0.36, 3.99, 7.89], [2.16, 1.4, 7.89], [3.77, 0.17, 8.48], [3.78, 2.76, 8.48], [1.29, 0.06, 9.24], [1.22, 2.64, 9.24], [4.75, 1.4, 9.85], [2.79, 3.99, 9.85], [4.15, 4.88, 10.98], [3.4, 2.29, 10.98], [0.86, 1.37, 11.63], [1.66, 3.96, 11.63], [0.22, 4.83, 12.73], [2.29, 2.24, 12.73], [3.74, 1.0, 13.46], [3.81, 3.58, 13.46], [1.29, 0.89, 14.02], [1.23, 3.47, 14.02], [4.81, 2.23, 14.75], [2.74, 4.81, 14.75], [4.17, 0.5, 15.88], [3.38, 3.08, 15.88], [0.86, 2.21, 16.5], [1.65, 4.8, 16.5], [0.22, 0.48, 17.62], [2.29, 3.06, 17.62], [3.74, 1.82, 18.35], [3.81, 4.41, 18.35], [1.29, 1.71, 18.91], [1.23, 4.3, 18.91], [4.81, 3.05, 19.64], [2.74, 0.46, 19.64], [4.18, 1.32, 20.76], [3.37, 3.9, 20.76], [0.87, 3.02, 21.4], [1.64, 0.43, 21.4], [0.27, 1.3, 22.52], [2.25, 3.88, 22.52], [3.75, 2.65, 23.14], [3.8, 0.06, 23.14], [1.29, 2.54, 23.89], [1.22, 5.12, 23.88], [4.67, 3.91, 24.49], [2.87, 1.32, 24.5], [3.98, 2.39, 25.61], [3.54, 4.98, 25.59], [1.17, 5.38, 6.75], [1.35, 7.97, 6.75], [0.36, 9.16, 7.89], [2.16, 6.58, 7.89], [3.77, 5.35, 8.48], [3.78, 7.93, 8.48], [1.29, 5.23, 9.24], [1.22, 7.82, 9.24], [4.75, 6.57, 9.85], [2.79, 9.16, 9.85], [4.15, 10.05, 10.98], [3.4, 7.46, 10.98], [0.86, 6.55, 11.63], [1.66, 9.13, 11.63], [0.22, 10.0, 12.73], [2.29, 7.42, 12.73], [3.74, 6.17, 13.46], [3.81, 8.76, 13.46], [1.29, 6.06, 14.02], [1.23, 8.65, 14.02], [4.81, 7.4, 14.75], [2.74, 9.99, 14.75], [4.17, 5.67, 15.88], [3.38, 8.26, 15.88], [0.86, 7.38, 16.5], [1.65, 9.97, 16.5], [0.22, 5.65, 17.62], [2.29, 8.24, 17.62], [3.74, 6.99, 18.35], [3.81, 9.58, 18.35], [1.29, 6.88, 18.91], [1.23, 9.47, 18.91], [4.81, 8.22, 19.64], [2.74, 5.64, 19.64], [4.18, 6.49, 20.75], [3.37, 9.08, 20.75], [0.88, 8.19, 21.39], [1.64, 5.6, 21.4], [0.26, 6.47, 22.51], [2.25, 9.06, 22.51], [3.74, 7.82, 23.12], [3.8, 5.23, 23.13], [1.29, 7.71, 23.87], [1.23, 10.3, 23.88], [4.69, 9.08, 24.46], [2.86, 6.49, 24.46], [4.0, 7.55, 25.57], [3.6, 10.15, 25.61], [4.55, 1.19, 49.23], [2.75, 4.39, 49.23], [0.27, 7.09, 48.94], [2.0, 8.84, 48.93], [3.65, 2.79, 47.76], [1.38, 5.38, 47.55], [0.89, 0.2, 47.54], [3.65, 7.96, 47.32], [0.28, 3.68, 46.16], [1.99, 1.9, 46.16], [4.53, 9.59, 45.86], [2.77, 6.33, 45.87], [0.23, 6.36, 43.23], [2.04, 9.53, 43.23], [4.52, 1.88, 43.01], [2.8, 3.67, 43.02], [1.14, 7.94, 41.74], [3.44, 0.18, 41.58], [3.88, 5.36, 41.57], [1.14, 2.78, 41.41], [4.52, 8.84, 40.14], [2.8, 7.05, 40.14], [0.25, 4.36, 39.92], [2.05, 1.19, 39.93], [4.56, 1.19, 37.3], [2.76, 4.36, 37.3], [0.29, 7.06, 37.08], [2.0, 8.85, 37.09], [3.66, 2.77, 35.81], [1.36, 5.36, 35.65], [0.92, 0.18, 35.64], [3.66, 7.95, 35.48], [0.29, 3.67, 34.21], [2.0, 1.87, 34.21], [4.55, 9.53, 33.99], [2.75, 6.37, 34.0], [0.23, 6.31, 31.39], [2.04, 9.61, 31.38], [4.51, 1.9, 31.05], [2.81, 3.66, 31.06], [1.14, 7.95, 29.96], [3.42, 0.19, 29.66], [3.89, 5.38, 29.66], [1.15, 2.78, 29.47], [4.54, 8.82, 28.32], [2.77, 7.1, 28.31], [0.35, 4.46, 28.03], [1.95, 1.12, 28.01]], "largest_force_eV_per_A": 0.017}, "run_times": ["structure search with the learned potential PET-MAD and D3 (144 atoms): 516 s on 16 vCPUs (AMD EPYC).", "r²SCAN+rVV10 potentials and edges of a bulk crystal in our DFT code, 2 runs (12 to 24 atoms): 6 to 32 s each on 16 vCPUs (AMD EPYC, Intel Xeon).", "HSE06 band edges of a bulk crystal in our DFT code (12 atoms): 8 s on 16 vCPUs (AMD EPYC).", "HSE06 band edges of a bulk crystal in our DFT code (24 atoms): 33 s on 60 vCPUs (Intel Xeon).", "r²SCAN+rVV10 relaxation of a slab in our DFT code, 3 runs (48 to 144 atoms): 51 to 381 s each on 16 vCPUs (AMD EPYC).", "r²SCAN+rVV10 single point of a slab in our DFT code, 3 runs (48 to 144 atoms): 19 to 124 s each on 16 vCPUs (AMD EPYC)."]}